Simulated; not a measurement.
{"formula": "Sr3SbP", "space_group": "Pnma", "property": "surface energy and band edges", "of": {"face": "(0 1 0)", "terminations": ["Sr, with P at 0.66 Å beneath it as cut", "SrSb, with Sr at 2.13 Å beneath it as cut"]}, "method": {"name": "r²SCAN+rVV10 on a slab", "program": "dft"}, "notes": ["The cut breaks 6.2 Sr–Sb (3.34 to 3.65 Å) and 3.1 Sr–P (2.96 Å) bonds per nm², besides 3.1 Sr–Sb (3.96 Å) contacts, for the two new faces together.", "The slab's two sides differ, so its energy and stress are their means, and any pair of numbers is in the order of the terminations.", "The slab is bare and stoichiometric. A learned potential (PET-OMat) chose its cut.", "The values leave out spin–orbit coupling.", "The remaining notes are on the crystal's structure and ground state.", "The gap in r²SCAN+rVV10 is typically 20 to 30% too narrow, by our tests."], "caution": "Some of these results are doubtful; see the notes after them.", "values": {"mean_surface_energy_J_per_m2": null, "ionisation_energy_eV": null, "electron_affinity_eV": null}, "structure": {"cell": {"a": 8.293, "b": 11.159, "c": 7.808}, "sites": [["Sr", "4c", 0.0502, 0.25, 0.117], ["Sr", "8d", 0.1942, 0.0588, 0.6906], ["Sb", "4c", 0.428, 0.25, 0.9783], ["P", "4a", 0, 0, 0]], "relaxed_in": "r²SCAN+rVV10", "starting_structure": "a guess, made by putting other elements into another crystal's structure, and relaxing or resizing it with learned potentials", "slab": {"atoms": 40, "thickness_A": 22.3, "surface_cell": {"a": 7.81, "b": 8.29, "gamma": 90.0}}}, "ground_state": {"method": "r²SCAN+rVV10", "program": "dft", "energy_above_hull_meV_per_atom": 0, "magnetic_order": "none"}, "notes_on_the_results": {"notes": ["As cut, the slab has an electric field inside, from a polar cut or from charge that passes between its sides, and it wasn't relaxed. Another termination of this face needn't have one. Such a field tilts a slab's levels, and makes its energy depend on its thickness. So its figures are unreliable, and none is given as a value.", "The remaining notes are on the crystal's structure and ground state.", "Learned potentials relaxed some other structures of this formula and put them higher, and DFT didn't calculate them, so one may still be lower."], "on_the_method": {"known_error": "None applies, since it gives no value."}}, "run_times": {"this_property": ["The learned potential PET-OMat, first guess at the structure, which DFT may not use (20 atoms): 8 s on 4 vCPUs (AMD EPYC).", "The learned potential PET-OMat, screening and relaxations of candidate slabs, 3 runs (at most 128 atoms): from 40 s (1 face) to 8.0 min (14 faces) on 16 vCPUs (AMD EPYC), summing to 10 min.", "r²SCAN+rVV10 relaxation in a fixed cell, 6 runs (cell with vacuum): from 23 s (20 atoms, 6 k-points, 5 steps) to 53 s (60 atoms, 6 k-points, 6 steps) on 16 vCPUs, summing to 4.0 min.", "r²SCAN+rVV10 single point, 12 runs: from 16 s (20 atoms, 4×4×4 k-mesh) to 75 s (40 atoms, 49 k-points, cell with vacuum) on 16 vCPUs, summing to 6.2 min.", "r²SCAN+rVV10 single point, 4 runs (20 atoms): from 21 s (18 k-points) to 43 s (3×3×3 k-mesh) on 4 vCPUs, summing to 1.9 min.", "r²SCAN+rVV10 single point with band energies, 3 runs (cell with vacuum): from 69 s (40 atoms, 16 k-points, bands at 16 k-points) to 1.8 min (60 atoms, 6 k-points, bands at 14 k-points) on 16 vCPUs (AMD EPYC), summing to 4.5 min.", "r²SCAN+rVV10 single point with band energies, 2 runs (20 atoms, bands at 1 k-point): 18 s (18 k-points) and 22 s (24 k-points) on 4 vCPUs (Intel Xeon).", "HSE06 single point with band energies (20 atoms, 3×3×3 k-mesh, bands at 2 k-points): 34 s on 32 vCPUs (Intel Xeon).", "HSE06 single point, 3 runs (cell with vacuum): from 54 s (20 atoms, 6 k-points) to 84 s (40 atoms, 4 k-points) on 16 vCPUs (AMD EPYC), summing to 3.7 min.", "Together these used 8.1 vCPU-hours.", "These runs were for 4 cuts of its faces together."]}}